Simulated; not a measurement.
{"title": "A surface atom hands back one end group and leaves with two (the surface: Si(111), with one H on each top Si atom; the site: 1; the atom's end groups: H₃; the atom's bonds to the solid: 1; the earlier steps: 2 × H₂; the group that moves: H)", "sort": "a surface atom hands back one end group and leaves with two", "series": [{"series": "A surface atom hands back one end group and leaves with two (the atom's end groups: H₃; the atom's bonds to the solid: 1; the earlier steps: 2 × H₂; the group that moves: H)", "what_changes": "the surface and its site", "here": "Si(111), with one H on each top Si atom; site 1; (*Si)SiH₃"}], "method": "The structures were to be converged with r²SCAN+rVV10 on a slab, in VASP 6.6.1, after any search for them with a learned potential.", "no_result": "An earlier step's product didn't relax, or didn't hold together, in DFT. ", "run_times": ["search for the lowest product with the learned potential PET-MAD and D3(BJ) (74 atoms): 278 s on 16 vCPUs (AMD EPYC).", "r²SCAN+rVV10 relaxation in VASP, with the learned potential PET-MAD choosing the steps, 2 runs (72 to 74 atoms): 466 to 673 s each on 16 vCPUs (AMD EPYC, Intel Xeon).", "r²SCAN+rVV10 single point in VASP, after a rough start in RPBE, 2 runs (72 to 74 atoms): 269 to 382 s each on 32 vCPUs (AMD EPYC).", "r²SCAN+rVV10 relaxation of a molecule in VASP, with the learned potential PET-MAD choosing the steps (2 atoms): 75 s on 8 vCPUs (AMD EPYC).", "r²SCAN+rVV10 single point of a molecule in VASP, after a rough start in RPBE (2 atoms): 89 s on 8 vCPUs (AMD EPYC)."]}